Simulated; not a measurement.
{"property": "how strain changes a point defect's energies", "host": "germanium", "formula": "Ge", "defect": "Bi on a site of Ge", "symbol": "Bi_Ge", "method": "Plane-wave PAW DFT, in a supercell of 256 sites with one k-point away from Γ, Gaussian smearing of 0.01 eV and no symmetry, at 0 K and without vibrations, dispersion or spin–orbit coupling. Each charge starts from its own lowest site, structure and spin, which a search of many sites, rebonded shapes and random moves had found in r²SCAN and HSE06, without strain and with an older build. HSE06 relaxed the atoms to 0.005 eV/Å without strain, and to 0.01 at each strain of the series. DD-r²SCAN and r²SCAN each moved the atoms again, without strain. Each method has its own lattice and elastic constants, and its cutoff's middle is 390 eV in HSE06, 450 eV in DD-r²SCAN and 450 eV in r²SCAN. DD-r²SCAN is a dielectric-dependent global hybrid on r²SCAN, whose 5.8% of exact exchange is the inverse of r²SCAN's optical permittivity. Each relaxed cell was searched for lower electronic states. A strained one starts from the unstrained structure and magnetic order, so another form may come lower under strain. Dipoles come from the stress less the perfect supercell's, averaged over the defect's own symmetry. Charged formation energies have Kumagai and Oba's correction, with r²SCAN's static permittivity and its slope in the strain. Their dipoles take the band edge's own slope, in place of the program's estimated offset.", "known_error": "Against measurements, and as a share of their mean size, HSE06 missed the volumes of 12 dopants in Si, Ge, GaAs and diamond by 20% on average, the pressure shifts of 16 levels in Si, Ge, GaAs and InP by 19%, and the traceless dipoles of 6 defects in Si and diamond by 26%, with every clear sign right. Most of those levels' shifts are largely the band's own. No other host was checked, and so no oxide or nitride.", "definitions": "Strain and stress are positive in tension. The conventional cell's a lies along x and its b in the plane of x and y, and tensors are listed as xx, yy, zz, yz, xz and xy. The elastic dipole is minus the formation energy's slope in the strain, with the atoms' chemical potentials fixed. The relaxation volume is that energy's slope in the pressure, where 1 Å³ is 6.24 meV/GPa. It's the crystal's change of volume at a fixed number of sites. An atom's listed neighbours are only its nearest, and may leave out bonds that are over about a tenth longer. A charged defect's values depend on where its electrons go, and have the Fermi level tied to the valence band's top unless they name the conduction band. Where a strain splits either edge, dipoles and slopes take its mean, while the series takes the highest valence state and the lowest conduction one. Germanium's gap and conduction edge are taken at L, as in the real crystal, though a method can put Γ lower. Under biaxial strain the crystal is a film on the named plane with a free face, and under uniaxial stress a bar along the named direction with free sides, both by linear elasticity.", "notes": ["In this host relaxation volumes, and the slopes that follow from them, depend on the supercell's size. In r²SCAN a larger supercell changed 9 of 13 tested states' relaxation volumes in this host by 12 to 36%."], "host_crystal": {"space_group": "Fd-3m", "a_b_c_Å": {"HSE06": [5.686, 5.686, 5.686], "DD-r²SCAN": [5.667, 5.667, 5.667], "r²SCAN": [5.676, 5.676, 5.676]}, "volume_per_atom_Å3": {"HSE06": 22.98, "DD-r²SCAN": 22.75, "r²SCAN": 22.86}, "bulk_modulus_GPa": {"HSE06": 72, "DD-r²SCAN": 74, "r²SCAN": 72}, "elastic_constants_in_HSE06_GPa": {"C11": 128, "C12": 44, "C44": 68}, "band_gap_eV": {"HSE06": 0.74, "DD-r²SCAN": 0.67, "r²SCAN": 0.43}, "gap_under_pressure_meV_per_GPa": {"HSE06": 50.6, "DD-r²SCAN": 48.3, "r²SCAN": 46.5}, "dipole_to_add_per_unit_charge_for_the_conduction_band_in_HSE06_eV": [3.7, 3.7, 3.7, 0.0, 0.0, 0.0]}, "states": [{"charge": 1, "net_spin_μB": 0, "structure_in_HSE06": {"point_group_within_0.04_Å": "-43m", "in_words": "One Bi has 4 Ge at 2.69 Å, and lies on a site of Ge, which in the perfect crystal has 4 neighbours at a mean 2.46 Å.", "nearest_atoms_Å": ["Bi 0.00 0.00 0.00", "Ge 1.55 -1.55 -1.55", "Ge -1.55 1.55 -1.56", "Ge -1.55 -1.56 1.55", "Ge 1.56 1.55 1.55"]}, "Bader_charges_and_volumes_in_HSE06": "Bi -0.01 e and 33.1 Å³", "elastic_dipole_eV": {"HSE06": [7.7, 7.7, 7.7, 0.0, 0.0, 0.0], "DD-r²SCAN": [8.1, 8.1, 8.1, 0.0, 0.0, 0.0], "r²SCAN": [8.1, 8.1, 8.1, 0.0, 0.0, 0.0]}, "relaxation_volume_Å3": {"HSE06": 17.1, "DD-r²SCAN": 17.6, "r²SCAN": 18.0}, "relaxation_volume_with_the_Fermi_level_at_the_conduction_band_Å3": {"HSE06": 25.2, "DD-r²SCAN": 25.4, "r²SCAN": 25.5}, "slopes_of_the_formation_energy": {"meV_per_%_of_biaxial_strain": {"(0 0 1)": {"HSE06": -100, "DD-r²SCAN": -106, "r²SCAN": -105}}, "meV_per_%_of_strain_under_uniaxial_stress": {"[1 1 0]": {"HSE06": -49, "DD-r²SCAN": -52, "r²SCAN": -52}}}}], "agreement_of_the_methods": "Each of the defect's volumes and slopes has 3 methods. Of the 4 that aren't close to zero, they agree on every sign, and their range is a median 5% of the largest size.", "series_in_HSE06": {"hydrostatic_pressure": {"volume_change_%": [-1.5, 0.0, 1.5], "pressure_GPa": [1.13, 0.0, -1.04], "band_gap_eV": [0.796, 0.74, 0.686], "charge_+1": {"change_in_formation_energy_meV": [117, 0, -113], "the_same_at_the_conduction_band_meV": [173, 0, -167], "mean_distance_from_Bi_to_its_4_nearest_Ge_Å": [2.68, 2.694, 2.707]}}, "biaxial_strain_on_(0 0 1)": {"strain_%": [-2.0, -1.0, 0.0, 1.0, 2.0], "stress_GPa": [-3.05, -1.47, 0.0, 1.36, 2.62], "volume_change_per_unit_strain": 1.3, "band_gap_eV": [0.715, 0.735, 0.74, 0.598, 0.45], "rise_of_the_valence_top_beyond_its_mean_slope_meV": [101, 48, 0, 91, 179], "what_spin–orbit_coupling_would_add_to_that_rise_meV": [1, 0, 0, -35, -54], "charge_+1": {"change_in_formation_energy_meV": [303, 149, 0, -9, -19], "the_same_at_the_conduction_band_meV": [278, 143, 0, -151, -310], "mean_distance_from_Bi_to_its_4_nearest_Ge_Å": [2.673, 2.683, 2.694, 2.704, 2.715]}}, "uniaxial_stress_along_[1 1 0]": {"strain_%": [-1.0, 0.0, 1.0], "stress_GPa": [-1.42, 0.0, 1.35], "volume_change_per_unit_strain": 0.64, "band_gap_eV": [0.639, 0.74, 0.616], "rise_of_the_valence_top_beyond_its_mean_slope_meV": [68, 0, 44], "what_spin–orbit_coupling_would_add_to_that_rise_meV": [-27, 0, -12], "charge_+1": {"change_in_formation_energy_meV": [117, 0, -5], "the_same_at_the_conduction_band_meV": [15, 0, -130], "mean_distance_from_Bi_to_its_4_nearest_Ge_Å": [2.689, 2.694, 2.699]}}}, "run_times": ["HSE06 relaxation and search for lower states of the perfect supercell, in the DFT code (256 atoms): 84 s on one H200.", "HSE06 relaxation and search for lower states, in the DFT code (256 atoms): 89 s on one H100.", "HSE06 relaxations and searches for lower states under strain of the perfect supercell, in the DFT code, 3 runs (256 atoms): 146 to 266 s each on one H200.", "HSE06 relaxations and searches for lower states under strain, in the DFT code (256 atoms): 627 s on one H100.", "DD-r²SCAN relaxation and search for lower states of the perfect supercell, in the DFT code (256 atoms): 108 s on one H200.", "DD-r²SCAN relaxation and search for lower states, in the DFT code (256 atoms): 105 s on one H100.", "r²SCAN relaxation and search for lower states of the perfect supercell, in the DFT code (256 atoms): 252 s on 32 vCPUs (AMD EPYC).", "r²SCAN relaxation and search for lower states, in the DFT code (256 atoms): 505 s on 32 vCPUs (AMD EPYC 9755)."]}